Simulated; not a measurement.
{"series": "Solutes and the host's own atoms diffusing along the coherent interface of W(001) with TiN(001)", "what_changes": "the moving element", "about": "These values are gathered from the members' own records, and the series may have further members that aren't given here. A pair of members is compared in the methods that have both. The methods disagree on it if two put it in opposite orders, each by more than any stated margin, and it's otherwise too close to tell if one is within that margin. Signs are counted likewise. A percentage is null where the mean size is within the margin. Agreement between methods doesn't show that they're right.", "quantities": [{"quantity": "activation energy in the easiest direction, in eV", "methods_and_checks": ["r²SCAN forms and saddles in the DFT code, from a learned potential's search, with the other methods as single points on those structures, scaled to their own lattices. They're at 0 K, with one defect in a small periodic cell. Each activation energy counts from the lowest state in its own cell, so an interface that binds the mover can have a higher one than the crystal and still carry more. H, B, C, N and O were made to travel only as interstitials. Guests weren't tried inside the liner or cap. This sort missed its lab check, of activation energies along wires' interfaces. Differences between liners or caps were off by 0.39 eV, or 128% of their measured size. Real liners and caps are often amorphous, and ours are crystals."], "members": [{"member": "H", "r²SCAN": 0.41, "PBEsol": 0.43, "RPBE": 0.4}, {"member": "B", "r²SCAN": 2.39, "PBEsol": 2.24, "RPBE": 2.19}, {"member": "C", "r²SCAN": 2.26, "PBEsol": 2.18, "RPBE": 2.06}, {"member": "N", "r²SCAN": 1.56, "PBEsol": 1.51, "RPBE": 1.37}, {"member": "O", "r²SCAN": 0.41, "PBEsol": 0.41, "RPBE": 0.36}, {"member": "F", "note": "For F as an interstitial, at the interface: the host can rebuild around it into a structure that is 0.19 eV lower in r²SCAN, at the relaxations' settings. That was set aside, so its forms here are only metastable, and a route through rebuilt ones might have a lower top.", "r²SCAN": 0.73, "PBEsol": 0.65, "RPBE": 0.69}, {"member": "Si", "r²SCAN": 5.81, "PBEsol": 5.69, "RPBE": 5.26}, {"member": "Cl", "r²SCAN": 1.93, "PBEsol": 1.79, "RPBE": 1.82}, {"member": "Ti", "r²SCAN": 6.1, "PBEsol": 5.91, "RPBE": 5.51}, {"member": "W's own atoms", "r²SCAN": 5.66, "PBEsol": 5.54, "RPBE": 5.12}], "agreement": {"margin": 0.05, "all methods": {"on_each_member's_sign": {"agree": 10, "disagree": 0}, "on_each_pair's_order": {"agree": 44, "disagree": 0, "too_close_to_tell": 1}}, "PBEsol against r²SCAN": {"on_each_member's_sign": {"agree": 10, "disagree": 0}, "on_each_pair's_order": {"agree": 44, "disagree": 0, "too_close_to_tell": 1}, "mean_difference": -0.091, "mean_absolute_difference_as_percent_of_the_mean_size": 3.5, "mean_absolute_difference_in_changes_between_members_as_percent_of_their_mean_size": 3.0}, "RPBE against r²SCAN": {"on_each_member's_sign": {"agree": 10, "disagree": 0}, "on_each_pair's_order": {"agree": 44, "disagree": 0, "too_close_to_tell": 1}, "mean_difference": -0.248, "mean_absolute_difference_as_percent_of_the_mean_size": 9.1, "mean_absolute_difference_in_changes_between_members_as_percent_of_their_mean_size": 9.9}}}, {"quantity": "segregation energy of the lowest state, in eV (negative where it's bound)", "methods_and_checks": ["r²SCAN forms and saddles in the DFT code, from a learned potential's search, with the other methods as single points on those structures, scaled to their own lattices. They're at 0 K, with one defect in a small periodic cell. Each activation energy counts from the lowest state in its own cell, so an interface that binds the mover can have a higher one than the crystal and still carry more. H, B, C, N and O were made to travel only as interstitials. Guests weren't tried inside the liner or cap. This sort missed its lab check, of activation energies along wires' interfaces. Differences between liners or caps were off by 0.39 eV, or 128% of their measured size. Real liners and caps are often amorphous, and ours are crystals."], "members": [{"member": "H", "r²SCAN": -0.57, "PBEsol": -0.63, "RPBE": -0.56}, {"member": "B", "r²SCAN": -1.56, "PBEsol": -1.57, "RPBE": -1.43}, {"member": "C", "r²SCAN": -1.53, "PBEsol": -1.51, "RPBE": -1.37}, {"member": "N", "r²SCAN": -1.61, "PBEsol": -1.57, "RPBE": -1.44}, {"member": "O", "r²SCAN": -1.61, "PBEsol": -1.54, "RPBE": -1.46}, {"member": "F", "note": "For F as an interstitial, at the interface: the host can rebuild around it into a structure that is 0.19 eV lower in r²SCAN, at the relaxations' settings. That was set aside, so its forms here are only metastable, and a route through rebuilt ones might have a lower top.", "r²SCAN": -2.11, "PBEsol": -1.94, "RPBE": -1.83}, {"member": "Si", "r²SCAN": -0.25, "PBEsol": -0.23, "RPBE": -0.22}, {"member": "Cl", "r²SCAN": -0.3, "PBEsol": -0.04, "RPBE": -0.19}, {"member": "Ti", "r²SCAN": 0.03, "PBEsol": 0.12, "RPBE": 0.07}], "agreement": {"margin": 0.05, "all methods": {"on_each_member's_sign": {"agree": 7, "disagree": 0, "too_close_to_tell": 2}, "on_each_pair's_order": {"agree": 30, "disagree": 0, "too_close_to_tell": 6}}, "PBEsol against r²SCAN": {"on_each_member's_sign": {"agree": 7, "disagree": 0, "too_close_to_tell": 2}, "on_each_pair's_order": {"agree": 30, "disagree": 0, "too_close_to_tell": 6}, "mean_difference": 0.0667, "mean_absolute_difference_as_percent_of_the_mean_size": 7.7, "mean_absolute_difference_in_changes_between_members_as_percent_of_their_mean_size": 12.4}, "RPBE against r²SCAN": {"on_each_member's_sign": {"agree": 8, "disagree": 0, "too_close_to_tell": 1}, "on_each_pair's_order": {"agree": 31, "disagree": 0, "too_close_to_tell": 5}, "mean_difference": 0.12, "mean_absolute_difference_as_percent_of_the_mean_size": 11.3, "mean_absolute_difference_in_changes_between_members_as_percent_of_their_mean_size": 11.0}}}, {"quantity": "activation energy in the easiest direction less the perfect crystal's, in eV", "methods_and_checks": ["r²SCAN forms and saddles in the DFT code, from a learned potential's search, with the other methods as single points on those structures, scaled to their own lattices. They're at 0 K, with one defect in a small periodic cell. Each activation energy counts from the lowest state in its own cell, so an interface that binds the mover can have a higher one than the crystal and still carry more. H, B, C, N and O were made to travel only as interstitials. Guests weren't tried inside the liner or cap. This sort missed its lab check, of activation energies along wires' interfaces. Differences between liners or caps were off by 0.39 eV, or 128% of their measured size. Real liners and caps are often amorphous, and ours are crystals."], "members": [{"member": "H", "r²SCAN": 0.19, "PBEsol": 0.23, "RPBE": 0.2}, {"member": "B", "r²SCAN": 0.69, "PBEsol": 0.64, "RPBE": 0.62}, {"member": "C", "r²SCAN": 0.66, "PBEsol": 0.61, "RPBE": 0.58}, {"member": "N", "r²SCAN": 0.74, "PBEsol": 0.75, "RPBE": 0.69}, {"member": "O", "r²SCAN": 0.24, "PBEsol": 0.21, "RPBE": 0.15}, {"member": "F", "note": "For F as an interstitial, at the interface: the host can rebuild around it into a structure that is 0.19 eV lower in r²SCAN, at the relaxations' settings. That was set aside, so its forms here are only metastable, and a route through rebuilt ones might have a lower top.", "r²SCAN": -0.23, "PBEsol": -0.4, "RPBE": -0.45}, {"member": "Si", "r²SCAN": 0.56, "PBEsol": 0.71, "RPBE": 0.57}, {"member": "Cl", "r²SCAN": -2.05, "PBEsol": -2.23, "RPBE": -2.05}, {"member": "Ti", "r²SCAN": 0.53, "PBEsol": 0.62, "RPBE": 0.53}, {"member": "W's own atoms", "r²SCAN": 0.18, "PBEsol": 0.39, "RPBE": 0.24}], "agreement": {"margin": 0.05, "all methods": {"on_each_member's_sign": {"agree": 10, "disagree": 0}, "on_each_pair's_order": {"agree": 34, "disagree": 3, "too_close_to_tell": 8}}, "PBEsol against r²SCAN": {"on_each_member's_sign": {"agree": 10, "disagree": 0}, "on_each_pair's_order": {"agree": 34, "disagree": 3, "too_close_to_tell": 8}, "mean_difference": 0.002, "mean_absolute_difference_as_percent_of_the_mean_size": 16.1, "mean_absolute_difference_in_changes_between_members_as_percent_of_their_mean_size": 19.1}, "RPBE against r²SCAN": {"on_each_member's_sign": {"agree": 10, "disagree": 0}, "on_each_pair's_order": {"agree": 36, "disagree": 1, "too_close_to_tell": 8}, "mean_difference": -0.043, "mean_absolute_difference_as_percent_of_the_mean_size": 9.7, "mean_absolute_difference_in_changes_between_members_as_percent_of_their_mean_size": 11.1}}}, {"quantity": "activation energy of that mover's dilute flux in the easiest direction less the perfect crystal's, in eV (with the segregation energy counted)", "methods_and_checks": ["r²SCAN forms and saddles in the DFT code, from a learned potential's search, with the other methods as single points on those structures, scaled to their own lattices. They're at 0 K, with one defect in a small periodic cell. Each activation energy counts from the lowest state in its own cell, so an interface that binds the mover can have a higher one than the crystal and still carry more. H, B, C, N and O were made to travel only as interstitials. Guests weren't tried inside the liner or cap. This sort missed its lab check, of activation energies along wires' interfaces. Differences between liners or caps were off by 0.39 eV, or 128% of their measured size. Real liners and caps are often amorphous, and ours are crystals."], "members": [{"member": "H", "r²SCAN": -0.38, "PBEsol": -0.4, "RPBE": -0.36}, {"member": "B", "r²SCAN": -0.87, "PBEsol": -0.93, "RPBE": -0.8}, {"member": "C", "r²SCAN": -0.88, "PBEsol": -0.9, "RPBE": -0.79}, {"member": "N", "r²SCAN": -0.87, "PBEsol": -0.82, "RPBE": -0.75}, {"member": "O", "r²SCAN": -1.38, "PBEsol": -1.34, "RPBE": -1.3}, {"member": "F", "note": "For F as an interstitial, at the interface: the host can rebuild around it into a structure that is 0.19 eV lower in r²SCAN, at the relaxations' settings. That was set aside, so its forms here are only metastable, and a route through rebuilt ones might have a lower top.", "r²SCAN": -2.34, "PBEsol": -2.33, "RPBE": -2.28}, {"member": "Si", "r²SCAN": 0.31, "PBEsol": 0.48, "RPBE": 0.35}, {"member": "Cl", "r²SCAN": -2.34, "PBEsol": -2.27, "RPBE": -2.24}, {"member": "Ti", "r²SCAN": 0.56, "PBEsol": 0.74, "RPBE": 0.59}], "agreement": {"margin": 0.05, "all methods": {"on_each_member's_sign": {"agree": 9, "disagree": 0}, "on_each_pair's_order": {"agree": 32, "disagree": 0, "too_close_to_tell": 4}}, "PBEsol against r²SCAN": {"on_each_member's_sign": {"agree": 9, "disagree": 0}, "on_each_pair's_order": {"agree": 32, "disagree": 0, "too_close_to_tell": 4}, "mean_difference": 0.0467, "mean_absolute_difference_as_percent_of_the_mean_size": 6.2, "mean_absolute_difference_in_changes_between_members_as_percent_of_their_mean_size": 8.1}, "RPBE against r²SCAN": {"on_each_member's_sign": {"agree": 9, "disagree": 0}, "on_each_pair's_order": {"agree": 32, "disagree": 0, "too_close_to_tell": 4}, "mean_difference": 0.0678, "mean_absolute_difference_as_percent_of_the_mean_size": 6.1, "mean_absolute_difference_in_changes_between_members_as_percent_of_their_mean_size": 3.4}}}]}